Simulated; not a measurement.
{"capacitor": "A film of polar (Pca2₁) Hf₀.₅Zr₀.₅O₂ (001), 8 cation planes thick, at the polar bulk's lattice, between Mo(110) electrodes, polarised upwards, with one added H atom in the bottom electrode", "model": "It's a periodic stack at 0 K, which starts as one domain with abrupt, coherent interfaces, though the search may move their outermost anions. One slab of the electrode joins the film's top to the next image's bottom, which shorts the capacitor. The cell's area is 79.2 Å², each plane has 6 of the film's cations, and the electrodes are strained onto it. The alloy is one ordered arrangement, with the same composition in every layer, so its gap can differ from a random alloy's. Unless a change is named, the film starts stoichiometric, with each face ending in half of a plane of O, one for each outermost cation. Polarisation is counted from the cubic fluorite's, with every O kept between its two planes of cations.", "method": "Plane-wave PAW DFT in VASP 6.6.1 at 520 eV, with 2 irreducible k-points, Gaussian smearing of 0.15 eV and no spin. For each face the learned potential PET-MAD proposed structures, from a basin-hopping search of the registry and the outermost atoms' places, at one orientation of the electrode. Where it found several low ones, they were ranked by three DFT steps each, in a film of 6 cation planes whose middle was held as in the bulk. The whole stack's atoms and its third cell vector were then relaxed in r²SCAN+rVV10, with PET-MAD proposing the steps. Every other method is a single point on that structure. In that relaxed stack PET-MAD tried 24 places for the atom. After three DFT steps its best starts had 0.00 eV and 0.17 eV over the one that was relaxed in r²SCAN+rVV10, as a neutral cell. The defect repeats every 79 Å² (1.3×10¹⁴ cm⁻²), with its nearest image 5.2 Å away. A defect can trade electrons with the electrodes, and a charged one is then a sheet of charge, which can cost more than a dilute one would. The H comes from H₂ at 0 K, with no zero-point energy or correction of the molecule's binding. Where atoms took each other's sites, the defect is given where it ended. The bands' shifts are those of the electrostatic potential at the cations. A barrier is the distance from the Fermi level to the film's band edge, extrapolated to its outermost cations along the straight line of the electrostatic potential at its middle's atoms, whose slope is the field. In a polar (001) fluorite that line is fitted with a tail from each face, which falls to 31% a plane, so its field is the one that the middle would have without the faces' distortions. r²SCAN+rVV10's edges are those of a crystal that repeats the film's middle, on a Γ-centred mesh and without spin–orbit coupling. A layer's offset is null where it lacks a fifth or more of the bulk's anions.", "known_errors": "These energies have no measured values to be checked against. Faces of nearly the same energy can have very different barriers, and the search can miss a lower one. Between HfO₂, Hf₀.₅Zr₀.₅O₂ and ZrO₂ on one electrode, beyond the usual shift between those films, 30% of the barriers differed by over 0.25 eV (14% of their mean), and the worst by 2.5 eV, which can reverse the change on switching. So such a difference may come from the face that was found, and not from the film or electrode.", "numerical_checks": "The relaxation took 4 DFT points, and left a largest force of 0.018 eV/Å. A single point with spin ended with no moment over 0.05 µB.", "the_film's_bulk": {"lattice": "stress-free", "atoms_in_its_cell": 12, "that_cell's_r²SCAN+rVV10_edges_A": [5.245, 5.035, 5.057], "angles_deg": [90.0, 90.0, 90.0], "gaps_eV": {"r²SCAN+rVV10": 4.59, "PBEsol": 4.03, "LDA": 3.97, "RPBE": 4.14, "TASK": 5.33, "HSE06": 5.75}, "the_polar_phase's_r²SCAN+rVV10_polarisation_across_the_film_uC_per_cm2": 54.7, "its_PBEsol_optical_permittivity": 5.22}, "the_electrodes": {"crystal": "bcc Mo", "face": "Mo(110)", "r²SCAN+rVV10_bulk_a_b_c_A": [3.14, 3.14, 3.14], "principal_strains_to_fit_the_film_percent": [2.6, 0.7], "atomic_planes": 5, "atoms_in_its_first_plane": {"Mo": 11}}, "energy_to_make_it_eV": {"r²SCAN+rVV10": 0.06, "PBEsol": -0.13, "LDA": -0.34, "RPBE": 0.32, "the_methods_agree_in_sign": "no", "PBEsol_on_a_finer_k-mesh": -0.14}, "without_the_defect": {"outcome": "It stays polar, with 98% of the bulk's polarisation across its middle.", "r²SCAN+rVV10_barriers_at_the_bottom_and_top_eV": {"for_electrons": [1.57, 1.49], "for_holes": [3.03, 3.11]}, "r²SCAN+rVV10_upward_field_MV_per_cm": -0.4}, "r²SCAN+rVV10_surroundings": {"the_moved_or_added_atom": {"height_above_the_bottom_cation_plane_A": -3.72, "its_nearest_atoms_A": "Mo 1.89; Mo 1.91; Mo 1.92; Mo 1.95; Mo 2.54; Mo 2.54", "Bader_charge_e": -0.47, "depth_past_the_electrode's_first_plane_of_metal_A": 0.95}, "electrons_that_the_electrode's_own_atoms_gain_at_the_bottom_and_top_by_Bader": [-0.45, 0.0], "cation_planes_from_the_bottom": {"height_A": [0.0, 2.5, 5.04, 7.57, 10.1, 12.62, 15.14, 17.63], "cations'_offset_above_their_layer's_anions_A": [null, 0.27, 0.28, 0.28, 0.29, 0.29, 0.28, null], "that_offset_in_the_bulk_A": [0.29, 0.29, 0.29, 0.29, 0.29, 0.29, 0.29, 0.29], "states_at_the_Fermi_level_per_eV_and_cation": [0.079, 0.0052, 0.00028, 2.2e-05, 4.7e-05, 0.00062, 0.0078, 0.15], "cations'_mean_Bader_charge_e": [2.45, 2.67, 2.67, 2.67, 2.67, 2.67, 2.66, 2.27], "that_offset_without_the_defect_A": [null, 0.27, 0.28, 0.28, 0.29, 0.29, 0.28, null], "the_defect's_shift_of_the_bands_against_the_Fermi_level_eV": [0.0, 0.02, 0.02, 0.02, 0.02, 0.02, 0.01, 0.0]}}, "r²SCAN+rVV10_structure": {"formula": "O96Hf24Zr24Mo55H1", "cell_A": [[5.245, 0.0, 0.0], [0.005, 15.105, 0.0], [1.45, 2.607, 31.669]], "only_these_atoms_are_printed": "those within 4.5 Å of the defect", "atoms_x_y_z_A": "Mo 4.91 5.06 -7.15; Mo 2.96 0.92 -7.14; Mo 2.51 3.66 -7.13; Mo 0.10 2.28 -7.13; Mo 1.07 4.40 -5.04; Mo 3.44 5.70 -4.95; Mo 4.37 0.25 -4.92; Mo 1.54 1.61 -4.92; Mo 3.93 2.95 -4.92; Mo 0.60 7.14 -4.91; H 0.92 3.02 -3.72; Mo 0.67 14.65 -2.94; Mo 2.13 6.35 -2.91; Mo 4.91 5.04 -2.84; Mo 2.45 3.54 -2.73; Mo 3.00 0.77 -2.64; Mo 5.02 2.07 -2.52; O 1.33 4.99 -1.49; O 4.10 3.73 -1.33; Zr 2.59 2.52 0.03; Hf 5.13 5.00 0.09"}, "run_times": ["r²SCAN+rVV10 relaxation of the film's bulk crystal in VASP (12 atoms): 974 s on 32 vCPUs (AMD EPYC).", "r²SCAN+rVV10, PBEsol, LDA, RPBE, TASK band edges of the film's bulk crystal in VASP (12 atoms): 110 s on 32 vCPUs (AMD EPYC).", "HSE06 band edges of the film's bulk crystal in VASP (12 atoms): 2,856 s on 32 vCPUs (AMD EPYC).", "r²SCAN+rVV10 Berry phases and PBEsol optical permittivity of the film's bulk crystal in VASP (12 atoms): 1,084 s on 32 vCPUs (AMD EPYC).", "r²SCAN+rVV10 relaxation of an electrode's bulk crystal in VASP (2 atoms): 164 s on 16 vCPUs (AMD EPYC).", "r²SCAN+rVV10 relaxation and single points of a molecule in VASP (2 atoms): 117 s on 16 vCPUs (AMD EPYC).", "search for an interface's structure with the learned potential PET-MAD, 2 runs (127 atoms): 973 to 1,125 s each on 32 vCPUs (AMD EPYC).", "first relaxation of a capacitor with the learned potential PET-MAD, 8 runs (163 to 199 atoms): 22 to 30 s each on 8 vCPUs (AMD EPYC).", "r²SCAN+rVV10 relaxation of a capacitor in VASP, with steps from PET-MAD, 10 runs (163 to 200 atoms): 1,521 to 5,478 s each on 32 vCPUs (AMD EPYC, Intel Xeon).", "search for a defect's site with the learned potential PET-MAD (199 atoms): 84 s on 32 vCPUs (Intel Xeon).", "r²SCAN+rVV10 single point of a capacitor in VASP, with Bader charges by critic2, 2 runs (199 to 200 atoms): 2,092 to 4,174 s each on 32 vCPUs (AMD EPYC, Intel Xeon).", "PBEsol, LDA, RPBE single points of a capacitor in VASP, 2 runs (199 to 200 atoms): 2,089 to 2,336 s each on 32 vCPUs (AMD EPYC).", "PBEsol single point of a capacitor in VASP, 2 runs (199 to 200 atoms): 1,289 to 1,332 s each on 32 vCPUs (AMD EPYC, Intel Xeon).", "r²SCAN+rVV10 single point of a capacitor with spin in VASP, 2 runs (199 to 200 atoms): 4,545 to 4,902 s each on 32 vCPUs (AMD EPYC).", "TASK single point of a capacitor in VASP (199 atoms): 3,344 s on 32 vCPUs (AMD EPYC).", "r²SCAN+rVV10 band edges and Berry phase of a crystal that repeats the film's middle in VASP (12 atoms): 83 s on 32 vCPUs (AMD EPYC)."]}